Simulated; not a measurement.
{"series": "Adsorption of compounds of Ta on Si(111), with one Cl on each top Si atom", "what_changes": "the ligands", "about": "These values are gathered from the members' own records, and the series may have further members that aren't given here. A pair of members is compared in the methods that have both. The methods disagree on it if two put it in opposite orders, each by more than any stated margin, and it's otherwise too close to tell if one is within that margin. Signs are counted likewise. A percentage is null where the mean size is within the margin. Agreement between methods doesn't show that they're right.", "quantities": [{"quantity": "adsorption energy, in eV", "methods_and_checks": ["Plane-wave PAW DFT, with one adsorbate in a periodic slab's cell. A learned potential proposed the poses, r²SCAN+rVV10 relaxed the best, and the other functionals took its lowest structure, which they relaxed again on metals and left as it was elsewhere, so another form may be lower in them. Each value is for the lowest structure found in which the adsorbate stays whole, counted from the clean slab and the free adsorbate, and is negative for binding. A member that reacted in every start, or in effect in its lowest structure, is missing. Reactions weren't searched for and no barrier was calculated, so a member with no remark on a lower product may be only metastable too. Members can also differ in their cell, as each one's coverage shows, and unlike surfaces in their slab's thickness and in how fully they're ended."], "members": [{"member": "TaCl5", "note": "0.9 per nm²; no bond to the surface; its class is unchecked against measurements", "r²SCAN+rVV10": -0.36, "rev-vdW-DF2": -0.32, "RPBE-D3": -0.33, "HSE06-D3": -0.47, "ωB97M-V": -0.41}, {"member": "Ta(NMe2)5", "note": "0.9 per nm²; no bond to the surface; its class is unchecked against measurements; its own record has a doubt", "r²SCAN+rVV10": -0.62, "rev-vdW-DF2": -0.58, "RPBE-D3": -0.59, "HSE06-D3": -0.69}, {"member": "Ta(NtBu)(NEt2)3", "note": "0.7 per nm²; no bond to the surface; its class is unchecked against measurements; its own record has a doubt", "r²SCAN+rVV10": -0.79, "rev-vdW-DF2": -0.72, "RPBE-D3": -0.73, "HSE06-D3": -0.87}], "agreement": {"margin": 0.05, "all methods": {"on_each_member's_sign": {"agree": 3, "disagree": 0}, "on_each_pair's_order": {"agree": 3, "disagree": 0}}, "rev-vdW-DF2 against r²SCAN+rVV10": {"on_each_member's_sign": {"agree": 3, "disagree": 0}, "on_each_pair's_order": {"agree": 3, "disagree": 0}, "mean_difference": 0.05, "mean_absolute_difference_as_percent_of_the_mean_size": 8.5, "mean_absolute_difference_in_changes_between_members_as_percent_of_their_mean_size": 7.0}, "RPBE-D3 against r²SCAN+rVV10": {"on_each_member's_sign": {"agree": 3, "disagree": 0}, "on_each_pair's_order": {"agree": 3, "disagree": 0}, "mean_difference": 0.04, "mean_absolute_difference_as_percent_of_the_mean_size": 6.8, "mean_absolute_difference_in_changes_between_members_as_percent_of_their_mean_size": 7.0}, "HSE06-D3 against r²SCAN+rVV10": {"on_each_member's_sign": {"agree": 3, "disagree": 0}, "on_each_pair's_order": {"agree": 3, "disagree": 0}, "mean_difference": -0.0867, "mean_absolute_difference_as_percent_of_the_mean_size": 14.7, "mean_absolute_difference_in_changes_between_members_as_percent_of_their_mean_size": 9.3}}}]}